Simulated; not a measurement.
{"formula": "AgSc(SeO3)2", "space_group": "Pnma", "property": "lattice thermal conductivity", "of": {"temperature_K": 300}, "method": {"name": "harmonic phonons by finite displacements in r²SCAN", "program": "Our DFT code for the forces and phonopy 4.13 for the interpolation, with our own scripts for the force constants and sums", "known_error": "In our tests of r²SCAN, 11 of 136 crystals with a measured structure had an imaginary mode, and in 7 crystals whose lowest mode was at 20i to 73i cm⁻¹, VASP's lay within 9 cm⁻¹ of it."}, "notes": ["Wavevectors q are in the reciprocal axes of the conventional cell.", "The remaining notes are on the crystal's structure and ground state.", "r²SCAN puts Cu's and Ag's filled d levels too high, so such a compound's gap is typically 0.8 to 1.5 eV too narrow, and can close."], "caution": "Some of these results are doubtful; see the notes after them.", "structure": {"cell": {"a": 12.831, "b": 5.506, "c": 8.124}, "sites": [["Ag", "4c", 0.1179, 0.25, 0.0121], ["Sc", "4c", 0.4006, 0.25, 0.2021], ["Se", "4c", 0.2073, 0.25, 0.4946], ["Se", "4c", 0.4292, 0.25, 0.7821], ["O", "4c", 0.3348, 0.25, 0.4384], ["O", "4c", 0.4753, 0.25, 0.977], ["O", "8d", 0.0029, 0.5143, 0.1971], ["O", "8d", 0.2102, 0.0074, 0.6244]], "relaxed_in": "r²SCAN", "starting_structure": "a guess, made by putting other elements into another crystal's structure, and relaxing or resizing it with learned potentials"}, "values": {"conductivity_W_per_m_K": null}, "ground_state": {"method": "r²SCAN", "program": "our DFT code", "energy_above_hull_meV_per_atom": 0, "magnetic_order": "none"}, "notes_on_the_results": {"notes": ["No conductivity was calculated, since the Boltzmann equation needs every phonon to be real.", "There are imaginary modes at 8 of the 8 wavevectors that were calculated. The lowest calculated mode is 79i cm⁻¹ at q = (0, 0, 1/2). It has 96% of its kinetic energy on O. O moves furthest. So the crystal would distort at 0 K, unless zero-point motion prevents it. Heat can make such a structure stable, which harmonic phonons can't show."]}, "run_times": {"this_property": ["Our DFT code, r²SCAN single point (40 atoms, 32 k-points): 2.0 min on 4 vCPUs (Intel Xeon).", "Our DFT code, r²SCAN single point, 151 runs: from 15 s (40 atoms, 32 k-points) to 2.3 min (80 atoms, 16 k-points) on 16 vCPUs, summing to 2.2 h.", "Our DFT code, r²SCAN DFPT permittivity and Born charges with their ground state (40 atoms, 16 k-points, further k-points of its own for the field's response): 57 s on 16 vCPUs (Intel Xeon).", "phonopy, phonon spectrum and thermal properties from given force constants (40 atoms): 8 s on 4 vCPUs (AMD EPYC).", "phonopy, phonon density of states from given force constants (40 atoms): 3 s on 4 vCPUs (AMD EPYC).", "Together these used 36 vCPU-hours."]}}